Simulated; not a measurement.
{"property": "ideal tensile strength", "host": "MoP", "host_structure": "WC-type", "load": "tension along [0 0 0 1]", "series": ["Ideal strengths of WC-type MoP", "The ideal strength of WC-type crystals in tension along [0 0 0 1]"], "definition": "The crystal is stretched along [0 0 0 1], which is z, with its atoms and the other five stresses relaxed. The x axis is along [2 -1 -1 0]. The ideal strength is the first peak of the true stress against the engineering strain, along a path that keeps the cell's periodicity and the symmetry that the load leaves. It is an upper bound for a crystal with no defects, and real ones usually fail far below it.", "method": "r²SCAN, PBEsol and RPBE each relaxed the crystal and followed its own path, in VASP 6.6.1 (a patched build), in a cell of 2 atoms with 6,859 k-points and Methfessel–Paxton smearing of 0.2 eV. All values are from plane waves to 600 eV and the PAW datasets Mo_sv_GW and P_h. Stresses were corrected for the basis's Pulay stress. An optimiser of ours relaxed whatever the load's symmetry leaves free, until what was left should change the stress by about 1% or 0.02 GPa, though a point, even the peak, can be some 6% high where the crystal is about to give way. The highest point was then nudged, within that symmetry, and relaxed again more tightly. A fall of under 2% or 0.12 GPa isn't counted as a peak. The peak is the highest calculated point, so its strain can be off by half a step, and its stress can be about 2% low. The runs had no spin, and at the highest stress a start from parallel moments found no lower state. r²SCAN's path was tested near its highest stress, and further back if it was unstable there. The test took the phonons by finite displacements (Phonopy), at the 16 wavevectors of a supercell of 32 atoms with 192 k-points, and long waves in every direction from the elastic constants under that stress. It misses instabilities at other wavevectors, and any that has healed by that strain. Wavevectors are in the conventional cell's reciprocal vectors. A long wave's stiffness isn't given where a phonon at Γ is imaginary. There is no spin–orbit coupling, zero-point motion or temperature.", "known_errors": "On the cases calculated so far, the main method missed its check against published measurements, most of them taken from abstracts or at second hand: the limit in tension should be at least the strength of the best whiskers, nanowires and sheets, and was 2.4 times that at the median of 31 axes. But it was over 10% below in 5, mostly fcc metals along [1 1 0], whose measurements are themselves doubtful. Over all, the order was right in 84% of the pairs whose measurements differ by over 30%. In a sample of cases, a finer k-mesh with less smearing moved most peaks by under 1%, but several metals' by up to 7%. Where a curve pauses, the mesh can also decide whether that pause counts as the first peak, and so change the value severalfold. Single points in a second code, our DFT code, on the same structures gave most peak stresses within 2%, and all over 1 GPa within 6%. A metal's first slope is less certain than its peak. ", "peak_stress_GPa": {"r2SCAN": 51.6, "PBEsol": 51.7, "RPBE": 46.9}, "agreement": "The methods span 4.8 GPa, or 10% of their mean size.", "strain_at_the_peak_percent": {"r2SCAN": 37.5, "PBEsol": 37.5, "RPBE": 37.5}, "how_the_path_ends": {"r2SCAN, PBEsol and RPBE": "The stress passes through a smooth peak."}, "earlier_instability": "In r²SCAN the path becomes unstable at about 15.3% strain and 37.1 GPa, which is 72% of its highest stress, by a soft phonon at q = (0, 0.5, 0.25). Beyond that the crystal would leave this path. It may fail there, or turn into a less symmetric form that carries more, which wasn't followed.", "peak_stress_over_modulus_under_this_load_r2SCAN": 0.124, "unstrained_crystal": {"space_group": "P-6m2 (187)", "conventional_cell_to_which_the_indices_refer": {"r2SCAN": {"a_ang": 3.235, "c_ang": 3.182, "gamma": 120.0}, "PBEsol": {"a_ang": 3.207, "c_ang": 3.175, "gamma": 120.0}, "RPBE": {"a_ang": 3.256, "c_ang": 3.206, "gamma": 120.0}}, "modulus_under_this_load_from_the_elastic_constants_r2SCAN_GPa": 417, "the_same_from_a_parabola_through_the_path's_first_three_points_r2SCAN_GPa": 413, "structure_r2SCAN": {"cell_ang": [[3.235, 0.0, 0.0], [-1.618, 2.802, 0.0], [0.0, 0.0, 3.182]], "atoms_ang": ["Mo 0.000 0.000 0.000", "P 0.000 1.868 1.591"]}}, "path_r2SCAN": {"columns": ["strain_percent", "stress_GPa", "energy_meV_per_atom", "volume_change_percent", "strain_along_x_percent", "strain_along_y_percent", "the_Mo–P_bond_that_stretches_most_ang"], "rows": ["0.0 | 0.01 | 0.0 | 0.0 | 0.0 | 0.0 | 2.453", "1.0 | 4.1 | 1.9 | 0.4 | -0.3 | -0.3 | 2.459", "2.5 | 10.1 | 11.4 | 1.0 | -0.7 | -0.7 | 2.469", "5.0 | 19.3 | 44.0 | 2.1 | -1.4 | -1.4 | 2.486", "7.5 | 27.0 | 94.7 | 3.0 | -2.1 | -2.1 | 2.503", "10.0 | 31.8 | 158.2 | 3.6 | -3.0 | -3.0 | 2.519", "12.5 | 34.4 | 227.9 | 3.7 | -4.0 | -4.0 | 2.533", "15.0 | 36.8 | 301.3 | 3.9 | -4.9 | -4.9 | 2.549", "17.5 | 38.9 | 377.7 | 4.0 | -5.9 | -5.9 | 2.565", "20.0 | 41.1 | 456.9 | 4.3 | -6.8 | -6.8 | 2.584", "22.5 | 42.6 | 537.9 | 4.4 | -7.7 | -7.7 | 2.602", "25.0 | 44.4 | 620.8 | 4.5 | -8.5 | -8.5 | 2.621", "27.5 | 46.3 | 705.5 | 5.1 | -9.2 | -9.2 | 2.644", "30.0 | 48.2 | 792.2 | 5.6 | -9.9 | -9.9 | 2.667", "32.5 | 50.1 | 881.6 | 6.3 | -10.4 | -10.4 | 2.691", "35.0 | 51.5 | 972.8 | 7.1 | -10.9 | -10.9 | 2.717", "37.5 | 51.6 | 1064.2 | 7.7 | -11.5 | -11.5 | 2.742", "40.0 | 51.4 | 1154.6 | 8.3 | -12.1 | -12.1 | 2.767", "42.5 | 49.5 | 1242.3 | 8.9 | -12.6 | -12.6 | 2.794"]}, "tests_of_stability_r2SCAN": {"columns": ["strain_percent", "lowest_phonon", "stiffness_of_the_softest_long_wave_GPa"], "rows": ["12.5 | 2.95 THz at q = (0, 0, 0.25) | 55.6", "15.0 | 0.91 THz at q = (0, 0.5, 0.25) | 51.4", "17.5 | 2.63i THz at q = (0, 0.5, 0) | 50.7", "20.0 | 3.54i THz at q = (0, 0.5, 0) | 40.6", "32.5 | 6.91i THz at q = (0, 0.5, 0.5) | –"]}, "path_PBEsol_strain_percent_and_stress_GPa": "0.0 0.0; 1.0 4.0; 2.5 9.74; 5.0 18.3; 7.5 24.3; 10.0 27.0; 12.5 29.2; 15.0 31.6; 17.5 34.2; 20.0 36.5; 22.5 39.1; 25.0 42.1; 27.5 44.5; 30.0 47.4; 32.5 49.7; 35.0 51.1; 37.5 51.7; 40.0 50.8; 42.5 47.7", "path_RPBE_strain_percent_and_stress_GPa": "0.0 0.0; 1.0 3.69; 2.5 9.01; 5.0 17.1; 7.5 23.3; 10.0 26.3; 12.5 28.5; 15.0 30.7; 17.5 32.9; 20.0 35.1; 22.5 37.1; 25.0 39.6; 27.5 41.6; 30.0 43.7; 32.5 45.6; 35.0 46.7; 37.5 46.9; 40.0 46.2; 42.5 43.5", "at_the_highest_stress_r2SCAN": {"space_group": "P-6m2 (187)", "stresses_xx_yy_zz_yz_xz_xy_GPa_tension_positive": [0.0, 0.0, 51.6, 0.0, 0.0, 0.0], "bonds_in_the_cell_with_their_lengths_unstrained_and_here_ang": ["6 Mo–P: 2.45 to 2.74"], "structure": {"cell_ang": [[2.863, 0.0, 0.0], [-1.432, 2.48, 0.0], [0.0, 0.0, 4.375]], "atoms_ang": ["Mo 0.000 0.000 0.000", "P 0.000 1.653 2.187"]}}, "run_times": ["r²SCAN relaxation of the crystal, in VASP (2 atoms): 199 s on 16 vCPUs (Intel Xeon).", "r²SCAN relaxations along the path, in VASP (2 atoms): 712 s on 16 vCPUs (Intel Xeon).", "r²SCAN single point at the peak, and a trial of moments, in VASP (2 atoms): 91 s on 16 vCPUs (AMD EPYC).", "r²SCAN phonons and stiffness of the unstrained crystal, in VASP (32 atoms): 6,111 s on 32 vCPUs (AMD EPYC).", "r²SCAN phonons and stiffness of the strained crystal, in VASP, 5 runs (32 atoms): 5,302 to 6,354 s each on 32 vCPUs (AMD EPYC, Intel Xeon).", "PBEsol relaxation of the crystal, in VASP (2 atoms): 52 s on 16 vCPUs (AMD EPYC).", "PBEsol relaxations along the path, in VASP (2 atoms): 464 s on 16 vCPUs (AMD EPYC).", "RPBE relaxation of the crystal, in VASP (2 atoms): 52 s on 16 vCPUs (AMD EPYC).", "RPBE relaxations along the path, in VASP (2 atoms): 382 s on 16 vCPUs (AMD EPYC)."]}